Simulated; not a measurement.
{"formula": "GeSbS", "space_group": "Pnna", "property": "Bader charges", "method": {"name": "r²SCAN+rVV10, with Bader's analysis of the density", "program": "our DFT code", "known_error": "In our tests on over 100 crystals, our DFT code's and VASP's mean charges of an element differed by 0.01 e in the median, and by about 0.3 e at most, in perchlorates, where our DFT code's match a calculation with all the electrons."}, "notes": ["A Bader charge is not an oxidation state: in a salt it's usually smaller, and in an alloy it also counts how the atoms share the space.", "Our own script averages the atoms' charges, and gives any maximum of the density on a bond between two like atoms of a non-metal or metalloid to those atoms.", "The values leave out spin–orbit coupling.", "The remaining notes are on the crystal's structure and ground state.", "The gap in r²SCAN+rVV10 is typically 20 to 30% too narrow, by our tests."], "values": {"mean_charges_e": {"Ge": 0.64, "Sb": 0.12, "S": -0.76}, "mean_basin_volumes_Å3": {"Ge": 18.6, "Sb": 33.4, "S": 34.0}}, "structure": {"cell": {"a": 5.291, "b": 10.404, "c": 12.58}, "sites": [["Ge", "4c", 0.25, 0, 0.2489], ["Ge", "4d", 0.6685, 0.25, 0.25], ["Sb", "8e", 0.0779, 0.6053, 0.8856], ["S", "8e", 0.077, 0.6405, 0.3646]], "relaxed_in": "r²SCAN+rVV10", "starting_structure": "a guess, made by putting other elements into a known structure and scaling its cell"}, "ground_state": {"method": "r²SCAN+rVV10", "program": "our DFT code", "energy_above_hull_meV_per_atom": 15, "magnetic_order": "none"}, "run_times": {"this_property": ["Our DFT code, r²SCAN+rVV10 single point with Bader charges (24 atoms, 60 k-points): 23 s on 16 vCPUs (AMD EPYC)."]}}